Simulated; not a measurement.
{"property": "binding of a point defect to a dislocation", "host": "Ru", "host_structure": "hcp", "dislocation": "basal ⟨a⟩ edge dislocation", "burgers_vector": "1/3⟨11-20⟩, 2.69 Å long", "line": "⟨1-100⟩", "glide_plane": "(0001)", "defect": "W in place of Ru", "series": ["Substitutes for Ru, and its vacancy, at the basal ⟨a⟩ edge dislocation in Ru, by defect", "W in place of Ru at the dislocations of Ru, by dislocation", "Substitutional W at the basal ⟨a⟩ edge dislocation in hcp elements, by host"], "definition": "The defect's energy in the perfect crystal less that at its best place found at the core, each over the same cell without it, so that a positive value means attraction. The defect is defined by the atoms added and removed, and may take any shape.", "cell": "A periodic cell of 744 atoms, 9.3 Å long along the line, has two straight dislocations of opposite sign. Each lies 23 Å from the nearest other, and the cell was strained to cancel its mean normal stresses across the line, which leaves shear stresses of up to 1.7 GPa. Like dislocations repeat every 42 Å on a glide plane, which makes a split or spread core narrower than a lone one. One dislocation takes the defect.", "method": "Plane-wave PAW DFT in our DFT code, at 0 K, with no vibrations or spin–orbit coupling. Every run has a cutoff of 330 eV (the middle of its fade, and below the program's default for many elements), with our DFT code's larger frozen core for Ru, and Gaussian smearing of 0.25 eV. PBEsol relaxed the structures, at its own lattice. The values in r²SCAN and RPBE are single points on those, scaled to each one's own volume. Each supercell's energy follows our DFT code's search for lower electronic states, magnetic ones included. The reference is a perfect supercell of 256 atoms with the same length along the line. Forces are under 0.02 eV/Å, with the atoms over 11 Å across the line from the defect held, on a 1×1×2 k-mesh that is shifted by a quarter step. Half-shifted meshes of 2×2×6 and 3×3×7 in the two cells, run from the same moments with no new search, change PBEsol's binding by -0.01 eV, which is added to each method's value. They also decide between places within 0.08 eV.", "search": "At the core the learned potential PET-MAD made 47 relaxations, from unlike sites and from random leaps. DFT relaxed 6 structures: the lowest of those and some sites picked for their strain or bonding. The perfect crystal was searched likewise, with 1 in DFT.", "known_errors": "This kind of calculation narrowly missed its check against measurements. r²SCAN gave 9 of 13 bindings within a factor of 1.5 (median error 18%), while H in Al, N in Fe, O in Ta and Ag in Al were 36 to 70% too weak. Differences between like cases had 13 of 16 signs right, but a median error of 53%, where 50% was allowed. That covers only the hosts Al, Fe, Ni, Cu, Ag, Ta and W. In a test with embedded-atom potentials, this cell bound a vacancy 35% more strongly in Mg and 9% more strongly in Zr than a cell over twice as wide. In 5 DFT repeats, a line at least half as long again changed the binding by 0.015 eV (3%) on average. In 11 random cases, a search twice as wide and from another seed changed none by over 0.03 eV (3%). On nine bindings in Al, Cu, Mo and W, eight of them in smaller cells, r²SCAN in VASP differed by 0.012 eV (2%) on average, and by at most 0.035 eV (9%). On 27 in Al, Nb and Ta it differed by 0.029 eV (4%) on average, and most for Fe, whose moments differed too: by 0.12 eV (14%) in Ta, and by 0.23 eV in Nb, where our DFT code found no binding. In 58 tests of r²SCAN, PBEsol and RPBE on small cells, these settings gave forces within 0.5% of those at 600 eV with the default cores.", "binding_energy_eV": {"PBEsol": 0.42, "r²SCAN": 0.44, "RPBE": 0.36}, "agreement": "All find attraction. They span 0.08 eV, or 20% of their mean size.", "by_place": {"about": "PBEsol's binding at each unlike place that it relaxed, on the relaxations' mesh, plus the finer meshes' change of the best place's binding. So the other rows can be 0.1 eV off.", "columns": ["x from the core's middle (Å)", "y", "the clean site's volume (% over the crystal's)", "nearest atoms", "binding (eV)"], "rows": [[0.2, 1.8, 8.9, "11 Ru at 2.53–2.99 Å", 0.42], [1.7, 3.9, 6.6, "12 Ru at 2.54–2.93 Å", 0.36], [3.2, 1.8, 12.0, "13 Ru at 2.59–3.12 Å", 0.34], [8.3, -10.9, -0.2, "12 Ru at 2.64–2.70 Å", -0.01, "between the dislocations"], [-3.5, -0.3, -2.5, "11 Ru at 2.49–2.75 Å", -0.1], [-2.3, -2.6, -5.0, "12 Ru at 2.58–2.69 Å", -0.25]]}, "structures_in_PBEsol": {"about": "Of the main states. Atoms are given in Å from the guest, with z along the line, and at the core y normal to (0001). The crystal's nearest neighbours are 2.66 Å apart. A Löwdin charge depends on its basis, and suits only a comparison of the two places.", "clean_core": {"atoms_unlike_the_crystal's_by_common_neighbour_analysis_in_4.66_ang_of_line": {"fcc": 4, "other": 10}}, "at_the_core": {"ang_from_the_core's_middle": 1.8, "side": "away from the extra half-plane (stretched)", "clean_site's_Voronoi_volume_percent_over_the_crystal's": 8.9, "nearest_atoms": "11 Ru at 2.53–2.99 Å", "ang_off_its_site": 0.11, "host_atoms_that_moved_over_0.3_bonds": 0, "Lowdin_charge_e": 0.25, "moment_added_to_the_cell_muB": 0.0, "atoms": ["W 0.00 0.00 0.00", "Ru 0.08 2.00 1.54", "Ru 0.03 -2.29 -1.16", "Ru -1.39 2.07 -0.83", "Ru -1.24 -0.01 -2.37", "Ru 1.54 2.05 -0.82", "Ru 1.53 -0.01 -2.36", "Ru -1.67 -0.05 2.30", "Ru -1.19 -2.30 1.19", "Ru 1.25 -2.30 1.19", "Ru 1.84 -0.05 2.25", "Ru -2.99 0.01 -0.11", "Ru 3.23 0.00 -0.13", "Ru -2.44 -2.29 -1.13", "Ru 2.50 -2.28 -1.12", "Ru 0.10 2.06 -3.18", "Ru -2.84 2.09 1.46", "Ru 3.01 2.09 1.44"]}, "in_the_perfect_crystal": {"nearest_atoms": "12 Ru at 2.64–2.71 Å", "ang_off_its_site": 0.0, "host_atoms_that_moved_over_0.3_bonds": 0, "Lowdin_charge_e": 0.2, "moment_added_to_the_cell_muB": 0.0, "atoms": ["W 0.00 0.00 0.00", "Ru 0.00 2.13 1.56", "Ru 0.00 -2.13 1.56", "Ru -1.35 -2.13 -0.78", "Ru 1.35 -2.13 -0.78", "Ru -1.35 2.13 -0.78", "Ru 1.35 2.13 -0.78", "Ru -1.36 0.00 2.34", "Ru 1.36 0.00 2.34", "Ru -1.35 0.00 -2.34", "Ru -2.70 0.00 0.01", "Ru 1.35 0.00 -2.34", "Ru 2.71 0.00 0.01", "Ru 2.69 -2.12 1.55", "Ru 2.69 2.13 1.55", "Ru -2.69 -2.12 1.55", "Ru -2.69 2.13 1.55", "Ru 0.00 -2.12 -3.11", "Ru 0.00 2.12 -3.11"]}}, "run_times": ["PBEsol relaxation of the host alone in the dipole's cell, with a search for lower electronic states, in our DFT code (744 atoms): 293 s on one H200.", "a search of a defect's sites and shapes, with the learned potential PET-MAD, 2 runs (256 to 744 atoms): 103 to 297 s each on 16 vCPUs (AMD EPYC).", "PBEsol relaxation of the defect in the dipole's cell, with a search for lower electronic states, in our DFT code, 2 runs (744 atoms): 195 to 214 s each on one H200.", "PBEsol relaxation of the defect in the dipole's cell, with a search for lower electronic states, in our DFT code, 4 runs (744 atoms): 216 to 225 s each on one H100.", "PBEsol single point of the host alone in the dipole's cell, on a finer mesh, in our DFT code, 2 runs (744 atoms): 91 to 172 s each on one H200.", "PBEsol single point of the defect in the dipole's cell, on a finer mesh, in our DFT code, which lacked memory, which ended unfinished, 2 runs: 727 to 841 s each on 32 vCPUs (Intel Xeon).", "PBEsol single point of the defect in the dipole's cell, on a finer mesh, in our DFT code, 2 runs (744 atoms): 128 to 133 s each on one H100.", "r²SCAN single point of the defect in the dipole's cell, with a search for lower electronic states, in our DFT code (744 atoms): 382 s on one H100.", "r²SCAN single point of the host alone in the dipole's cell, with a search for lower electronic states, in our DFT code (744 atoms): 313 s on one H200.", "RPBE single point of the defect in the dipole's cell, with a search for lower electronic states, in our DFT code (744 atoms): 204 s on one H100.", "RPBE single point of the host alone in the dipole's cell, with a search for lower electronic states, in our DFT code (744 atoms): 185 s on one H200.", "PBEsol relaxation of the host alone in the perfect supercell, with a search for lower electronic states, in our DFT code (256 atoms): 671 s on 16 vCPUs (AMD EPYC).", "PBEsol relaxation of the defect in the perfect supercell, with a search for lower electronic states, in our DFT code (256 atoms): 1,145 s on 16 vCPUs (AMD EPYC).", "PBEsol single point of the host alone in the perfect supercell, on a finer mesh, in our DFT code (256 atoms): 28 s on one H200.", "PBEsol single point of the defect in the perfect supercell, on a finer mesh, in our DFT code (256 atoms): 29 s on one H100.", "r²SCAN single point of the defect in the perfect supercell, with a search for lower electronic states, in our DFT code (256 atoms): 1,525 s on 16 vCPUs (AMD EPYC).", "r²SCAN single point of the host alone in the perfect supercell, with a search for lower electronic states, in our DFT code (256 atoms): 1,040 s on 16 vCPUs (AMD EPYC).", "RPBE single point of the defect in the perfect supercell, with a search for lower electronic states, in our DFT code (256 atoms): 939 s on 16 vCPUs (AMD EPYC).", "RPBE single point of the host alone in the perfect supercell, with a search for lower electronic states, in our DFT code (256 atoms): 582 s on 16 vCPUs (AMD EPYC)."]}